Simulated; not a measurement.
{"formula": "NbVAl6", "space_group": "P4/mmm", "property": "plasma frequency and Fermi velocity", "method": {"name": "r²SCAN", "program": "The DFT code and BoltzTraP2 26.3.1", "known_error": "In our tests on 28 metals, its plasma frequencies missed the measured ones by 13% in the median and were mostly too high, most of all in the magnets Fe and FeSn, at 1.7 and 2.6 times the measured."}, "notes": ["BoltzTraP2 interpolated the bands from 7150 irreducible k-points. The sums over the Fermi surface are at 300 K, without spin–orbit coupling. The plasma frequency is Drude's, unscreened. All electrons are taken to have one mean free path λ, which isn't calculated. Correlations that make electrons heavier are left out."], "caution": "Some of these results are doubtful; see the notes after them.", "values": {"plasma_frequency_eV": 1.37, "rms_fermi_velocity_1e5_m_per_s": 2.52, "resistivity_times_mean_free_path_1e-16_ohm_m2": 83.7, "lowest_plasma_frequency_eV": 1.31, "highest_plasma_frequency_eV": 1.49, "resistivity_times_mean_free_path_along_best_axis_1e-16_ohm_m2": 64.5, "resistivity_times_mean_free_path_along_worst_axis_1e-16_ohm_m2": 98.3}, "structure": {"cell": {"a": 3.793, "c": 8.405}, "sites": [["Nb", "1a", 0, 0, 0], ["V", "1d", 0.5, 0.5, 0.5], ["Al", "1b", 0, 0, 0.5], ["Al", "1c", 0.5, 0.5, 0], ["Al", "4i", 0, 0.5, 0.2566]], "relaxed_in": "r²SCAN", "starting_structure": "a guess, made by putting other elements into another crystal's structure, and relaxing or resizing it with learned potentials"}, "ground_state": {"method": "r²SCAN", "program": "dft", "energy_above_hull_meV_per_atom": 6, "magnetic_order": "none"}, "notes_on_the_results": {"notes": ["The plasma frequency is 1.31 eV in the ab plane and 1.49 along c, with a root mean square of 1.37. On their own k-mesh, these sums have 0.17 states per eV and atom at the Fermi level.", "The resistivity times λ is 98.3 × 10⁻¹⁶ Ω m² in the ab plane and 64.5 along c, with a harmonic mean of 83.7.", "In this method it has few carriers, whose number rests on a slight overlap of the bands, so these figures are only rough."]}, "run_times": {"this_property": ["r²SCAN single point with band energies, 2 runs (8 atoms, 384 k-points): 12 s (bands at 72 k-points) and 12 s (bands at 165 k-points) on 4 vCPUs (AMD EPYC).", "r²SCAN single point with band energies, 11 runs (8 atoms, 384 k-points): from 6 s (bands at 400 k-points) to 17 s (bands at 2,384 k-points) on 16 vCPUs (AMD EPYC), summing to 1.7 min.", "BoltzTraP2, band interpolation and Boltzmann transport, 5 runs (8 atoms, 5 bands): from 3 s (72 irreducible k-points) to 55 s (2,592 irreducible k-points) on 4 vCPUs (AMD EPYC), summing to 74 s.", "BoltzTraP2, band interpolation and Boltzmann transport (8 atoms, 5 bands, 7,150 irreducible k-points): 4.0 min on 32 vCPUs (Intel Xeon).", "Together these used 2.7 vCPU-hours."]}}